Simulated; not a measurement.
{"material": "Immm Ti₃B₄(001) on Fd-3m ZnGa₂O₄(111)", "family": "metals on semiconductors and insulators", "design": {"substrate": "ZnGa2O4", "film": "Ti3B4", "fit": 1}, "method": "One abrupt interface between two stoichiometric slabs in vacuum, at 0 K, with the film strained to the substrate. Indices are on the axes of each space group's standard setting. Each crystal was relaxed beforehand in r²SCAN+rVV10 in VASP. The learned potential PET-MAD ranked its faces and endings, and with D3 chose the arrangement, and but for magnetic metals and some other magnets set the film's thinning and inner displacements and each slab's far face, which DFT holds as they are. r²SCAN+rVV10 in our DFT code (PAW, 480 eV, dipole correction) relaxed up to 6 Å on each side of the interface, and the same atoms of each slab alone, for up to three pairs of endings. The values are those of the pair with the highest work of separation less the cost of its two cuts, which is the potential's less what the bare slabs gain in DFT. Band edges are those of the unstrained bulk crystals in HSE06, plus any spin–orbit shift from r²SCAN in VASP, lined up by the atoms' potentials in each slab's middle, and followed to the interface along any field there.", "check_against_measurements": {"summary": "The barriers were compared with published measurements on 249 pairs, whatever face was measured and with a pair's two barriers related by its measured gap, and were 0.45 eV off for electrons and 0.53 for holes (root mean square), with the largest misses on wide gaps. Their differences between two substrates under one metal beat predicting none, though for electrons only narrowly without the gaps of over 5 eV, but those between two metals on one substrate didn't: they were 0.44 eV off against 0.38, though 70% of those measured at 0.2 eV or more had the right sign. The works were compared with those of 62 pairs, mostly from liquid drops on ceramics or glass and then raised by 28% (the median by which the solid metals' calculated surface energies exceed their liquids' measured surface tensions), and were 0.76 J/m² too high on average, most of all on nitrides, SiC and diamond, and their differences were worse than predicting none (1.04 against 0.54 J/m²). The dipole is unchecked. Where two metals' barriers were calculated to differ by 0.65 eV or more, the measured difference was typically a third of that, so a ranking of metals is the calculation's, and may not hold in real contacts. The 25 electron barriers that were calculated at 0.6 eV or less, with 1.5 eV or more for holes, were 0.5 eV too low on average. About a fifth of the library was added after this comparison: most of its magnets, ordered alloys and semimetals, every crystal of over 24 atoms, and those with Pr, Nd or a noble gas. Eleven electron barriers with those metals, seven of them Cr's, were then 0.77 eV off, or 0.43 without Cr on BN, which was 2.2 eV too low. Three more were stopped unfinished.", "properties": {"electron barrier": {"bar": "missed, with an error in a change of substrate of 0.63 eV, against a bar of 0.40 and 1.31 for predicting no change", "least_change_taken_as_resolved": "0.65 eV"}, "hole barrier": {"bar": "missed, with an error in a change of substrate of 0.80 eV, against a bar of 0.40 and 1.71 for predicting no change", "least_change_taken_as_resolved": "0.8 eV"}}, "failed": {"a barrier's change between two metals on one substrate": "an error of 0.44 eV, against a bar of 0.40 and 0.38 for predicting no change", "work of separation": "an error in a change of 1.04 J/m², against a bar of 0.45 and 0.54 for predicting no change"}}, "known_limit": "Against measurements of liquid metals on crystals with a gap, this method's works of separation did worse than predicting no change. They are those of ideal, clean faces, and can be many times the measured ones, above all on diamond, SiC and nitrides. Our DFT code often warns that a k-mesh, which is shifted off Γ, lacks the crystal's symmetry. For 107 bulk crystals with that warning, the HSE06 gaps were within 0.1 eV of VASP's. Its effect on the slabs is untested.", "warnings": ["Nothing tests how far the two crystals would react in time, or whether this interface could be grown. Other faces, endings or oxygen contents can give very different values."], "caution": "Some of these results are doubtful; see the notes after them.", "substrate": {"formula": "ZnGa2O4", "space_group": "Fd-3m", "lattice_lengths_A": [8.322, 8.322, 8.322], "face": "(111)", "cells_in_the_ending": 2, "outer_planes_before_relaxing": "Ga, Zn₂ at 0.6 Å, O₈ at 1.3 Å, Ga₆ at 2.4 Å", "on_the_relaxed_bare_face": "each element's outermost atom lies at a depth of 0.0 Å for Ga, 0.7 Å for Zn and 0.8 Å for O", "hse06_gap_eV": 4.42, "r2scan_rvv10_gap_without_spin_orbit_coupling_eV": 3.2, "spin_orbit_coupling_included": true, "bare_ionisation_energy_eV": 6.49, "bare_electron_affinity_eV": 2.07}, "film": {"formula": "Ti3B4", "space_group": "Immm", "lattice_lengths_A": [3.033, 3.254, 13.715], "face": "(001)", "cells_in_the_ending": 1, "outer_planes_before_relaxing": "Ti, B at 0.7 Å, B at 1.7 Å, Ti at 2.5 Å", "on_the_relaxed_bare_face": "each element's outermost atom lies at a depth of 0.0 Å for Ti and 0.7 Å for B", "note": "The lattice lengths are the unstrained crystal's, and the bare levels the strained film's.", "bare_work_function_eV": 3.66}, "fit": "6 cells of Ti₃B₄(001) on 2 of ZnGa₂O₄(111), with [100] along [1-10], in 60.0 Å² and 196 atoms; the film is strained by +4.4% and −3.0% in the plane and −0.6% along its normal", "values": {"electron_barrier_eV": -0.61, "hole_barrier_eV": 5.03, "work_of_separation_J_per_m2": 2.84, "shortest_distance_across_A": 1.98, "interface_dipole_eV": 2.21}, "standard_errors": {"electron_barrier_eV": 0.61, "hole_barrier_eV": 0.61, "interface_dipole_eV": 0.61}, "definitions": {"electron_barrier_eV": "The substrate's conduction edge less the Fermi level.", "hole_barrier_eV": "The Fermi level less the substrate's valence edge.", "work_of_separation_J_per_m2": "The energy to part the interface into two relaxed slabs, with the film still strained.", "shortest_distance_across_A": "The shortest distance between an atom of the substrate and one of the film.", "interface_dipole_eV": "How far joining raises the film's levels against the substrate's, from where a common vacuum level puts them.", "standard_errors": "Rough allowances for tied endings, a field in a slab, charge in r²SCAN's bands or a semimetal's gap on the k-mesh. They aren't statistical, and leave out the method's own error."}, "search": ["the learned potential PET-MAD, with D3's dispersion, relaxed 32 placings, and has a work of separation of 3.40 J/m² for this one", "ZnGa₂O₄(111) is made neutral by a partly filled outer plane, and ends, before relaxing and in 2 cells of its face, in Ga, Zn₂ at 0.6 Å, O₈ at 1.3 Å, Ga₆ at 2.4 Å", "Ti₃B₄ ends, before relaxing and in one cell of its face, in Ti, B at 0.7 Å, B at 1.7 Å, Ti at 2.5 Å"], "other_endings": [], "bonding": "shortest distance across 1.98 Å (B–Ga, the film's atom first); contacts within 1.17 times their covalent radii and 0.7 Å of both atoms' shortest: B–Ga 1.7 per nm² at 1.98 Å, Ti–O 13.3 per nm² at 2.04–2.59 Å, B–Zn 3.3 per nm² at 2.18–2.34 Å, Ti–Zn 10.0 per nm² at 2.56–3.01 Å, Ti–Ga 3.3 per nm² at 2.64 Å", "structure": {"cell_A": [[-2.942, 5.096, 0.0], [-8.827, -5.096, 0.0], [0.0, 0.0, 44.8]], "symbols": "Ga Zn Zn O O O O O O O O Ga Ga Ga Ga Ga Ga O O O O O O O O Zn Zn Ga Ga Zn Zn O O O O O O O O Ga Ga Ga Ga Ga Ga O O O O O O O O Zn Zn Ga Ga Zn Zn O O O O O O O O Ga Ga Ga Ga Ga Ga O O O O O O O O Zn Zn Ga Ga Zn Zn O O O O O O O O Ga Ga Ga Ga Ga Ga O O O O O O O O Zn Zn Ga Ti B B Ti B B Ti Ti B B Ti B B Ti Ti B B Ti B B Ti Ti B B Ti B B Ti Ti B B Ti B B Ti Ti B B Ti B B Ti Ti B B Ti B B Ti Ti B B Ti B B Ti Ti B B Ti B B Ti Ti B B Ti B B Ti Ti B B Ti B B Ti Ti B B Ti B B Ti", "substrate_atoms": 112, "positions_from_the_learned_potential_A": [[-5.89, 3.39, 6.64], [-8.92, 1.65, 7.34], [-2.86, 1.74, 7.37], [-7.44, -2.47, 7.66], [-7.25, 2.6, 7.5], [-8.8, -0.12, 7.66], [-4.54, 2.58, 7.49], [-10.18, -2.48, 7.7], [-2.98, -0.13, 7.48], [-0.04, -0.02, 7.79], [-5.85, 0.02, 7.81], [-4.49, -0.83, 8.83], [-4.32, 4.3, 8.86], [-5.91, 1.62, 8.83], [-10.25, -0.83, 8.65], [-7.38, -0.87, 8.63], [-8.79, -3.37, 8.65], [-2.94, -1.69, 9.68], [-8.81, -1.69, 9.79], [-7.22, 0.8, 9.96], [-10.45, 0.76, 9.93], [-5.86, -1.56, 9.96], [-1.37, 0.77, 9.97], [-4.5, 0.8, 9.94], [-2.96, 3.53, 9.97], [-5.93, -3.42, 10.59], [-2.9, 1.72, 10.63], [-8.79, -5.08, 11.17], [-5.92, -0.02, 11.19], [-5.88, 3.4, 11.77], [-8.84, -1.7, 11.72], [-4.55, -0.77, 12.44], [-1.34, -0.77, 12.44], [-5.88, 1.54, 12.44], [-10.43, -0.77, 12.44], [-7.22, -0.77, 12.44], [-8.83, -3.55, 12.44], [-8.83, 1.7, 12.55], [-2.94, 1.7, 12.55], [-1.47, 0.85, 13.59], [-7.36, -4.25, 13.59], [-2.94, 3.4, 13.59], [-7.36, 0.85, 13.59], [-4.41, 0.85, 13.59], [-5.88, -1.7, 13.59], [-8.83, -5.1, 14.63], [-5.88, 0.0, 14.63], [-4.28, 2.47, 14.74], [-4.55, -2.63, 14.74], [-2.94, 0.16, 14.74], [-7.22, -2.63, 14.74], [-1.61, 2.47, 14.74], [-8.83, 0.16, 14.74], [-5.88, 3.4, 15.39], [-8.83, -1.7, 15.39], [-5.88, -3.4, 15.99], [-2.94, 1.7, 15.99], [-8.83, -5.1, 16.59], [-5.88, 0.0, 16.59], [-1.61, 0.93, 17.25], [-7.22, -4.17, 17.25], [-2.94, 3.24, 17.25], [-7.49, 0.93, 17.25], [-4.28, 0.93, 17.25], [-5.88, -1.85, 17.25], [-5.88, 3.4, 17.36], [-8.83, -1.7, 17.36], [-7.36, -2.55, 18.4], [-4.41, -2.55, 18.4], [-8.83, 0.0, 18.4], [-4.41, 2.55, 18.4], [-1.47, 2.55, 18.4], [-2.94, -0.0, 18.4], [-5.88, -3.4, 19.43], [-2.94, 1.7, 19.43], [-10.16, -0.93, 19.54], [-1.61, -0.93, 19.54], [-8.83, -3.24, 19.54], [-4.28, -0.93, 19.54], [-7.49, -0.93, 19.54], [-5.88, 1.85, 19.54], [-11.76, 0.01, 20.26], [-5.88, 0.0, 20.0], [-5.84, 3.42, 20.75], [-8.92, -1.75, 20.76], [-5.88, -3.39, 21.34], [-2.88, 1.73, 21.39], [-7.54, -2.53, 21.97], [-7.18, 2.65, 21.97], [-8.91, -0.16, 21.98], [-4.49, 2.68, 22.13], [-10.14, -2.46, 22.2], [-2.87, -0.13, 22.13], [-8.79, -5.07, 22.34], [-5.81, 0.04, 21.98], [-4.39, -0.83, 23.05], [-4.38, 4.26, 23.36], [-5.86, 1.71, 23.05], [-10.24, -0.8, 23.35], [-7.34, -0.84, 22.77], [-8.76, -3.37, 23.35], [-6.0, 3.33, 24.39], [-8.67, -1.6, 24.33], [-7.28, 0.76, 23.96], [-7.26, -4.18, 24.49], [-5.92, -1.59, 23.96], [-1.37, 0.81, 24.47], [-4.69, 0.69, 24.3], [-2.92, 3.51, 24.47], [-8.45, 1.92, 24.92], [-3.13, 1.59, 24.8], [-6.58, -0.4, 25.25], [-9.53, -2.11, 38.16], [-8.8, 0.01, 37.53], [-3.65, 4.68, 36.6], [-10.27, -0.84, 35.74], [-3.65, 4.68, 34.84], [-2.91, 3.41, 33.92], [-11.01, 0.43, 33.24], [-8.8, 0.01, 31.44], [-9.53, -2.11, 30.79], [-10.26, -0.84, 29.88], [-2.19, 2.13, 28.99], [-10.29, -0.85, 28.15], [-11.05, 0.41, 27.31], [-2.88, 3.5, 26.5], [-6.59, -0.41, 38.16], [-5.86, 1.71, 37.53], [-9.54, 1.29, 36.6], [-7.33, 0.86, 35.74], [-9.53, 1.28, 34.84], [-8.8, 0.01, 33.92], [-8.06, 2.13, 33.24], [-5.86, 1.71, 31.44], [-6.59, -0.41, 30.7], [-7.33, 0.87, 29.77], [-8.08, -1.27, 28.93], [-7.35, 0.88, 27.98], [-8.09, 2.12, 27.04], [-9.05, -0.15, 26.4], [-3.65, 1.29, 38.16], [-2.91, 3.41, 37.53], [-6.59, 2.98, 36.6], [-4.39, 2.56, 35.74], [-6.59, 2.98, 34.84], [-5.86, 1.71, 33.92], [-5.12, 3.83, 33.24], [-2.91, 3.41, 31.44], [-3.66, 1.28, 30.76], [-4.39, 2.55, 29.84], [-5.1, 0.45, 28.89], [-4.35, 2.57, 28.08], [-5.05, 3.88, 27.24], [-5.7, 1.9, 26.34], [-11.01, 0.44, 38.16], [-7.33, -2.54, 37.53], [-2.18, 2.13, 36.6], [-8.8, -3.39, 35.74], [-2.18, 2.13, 34.84], [-1.44, 0.86, 33.92], [-9.54, -2.11, 33.24], [-7.33, -2.54, 31.44], [-11.0, 0.44, 30.79], [-8.8, -3.38, 29.88], [-3.65, 4.68, 29.01], [-8.82, -3.39, 28.15], [-9.59, -2.15, 27.27], [-1.35, 0.85, 26.5], [-8.06, 2.14, 38.16], [-4.39, -0.84, 37.53], [-8.06, -1.26, 36.6], [-5.86, -1.69, 35.74], [-8.06, -1.26, 34.84], [-7.33, -2.54, 33.92], [-6.59, -0.41, 33.24], [-4.39, -0.84, 31.44], [-8.06, 2.14, 30.71], [-5.85, -1.69, 29.77], [-9.54, 1.28, 28.93], [-5.85, -1.71, 27.98], [-6.61, -0.42, 27.19], [-7.59, -2.67, 26.4], [-5.12, 3.83, 38.16], [-1.44, 0.86, 37.53], [-5.12, 0.44, 36.6], [-2.92, 0.01, 35.74], [-5.12, 0.44, 34.84], [-4.38, -0.84, 33.92], [-3.65, 1.28, 33.24], [-1.44, 0.86, 31.44], [-5.13, 3.83, 30.76], [-2.92, 0.01, 29.84], [-6.58, 2.99, 28.9], [-2.89, 0.04, 28.08], [-3.57, 1.33, 27.17], [-4.15, -0.8, 26.35]], "relaxed_positions_A": [[-5.89, 3.39, 6.64], [-8.92, 1.65, 7.34], [-2.86, 1.74, 7.37], [-7.44, -2.47, 7.66], [-7.25, 2.6, 7.5], [-8.8, -0.12, 7.66], [-4.54, 2.58, 7.49], [-10.18, -2.48, 7.7], [-2.98, -0.13, 7.48], [-0.04, -0.02, 7.79], [-5.85, 0.02, 7.81], [-4.49, -0.83, 8.83], [-4.32, 4.3, 8.86], [-5.91, 1.62, 8.83], [-10.25, -0.83, 8.65], [-7.38, -0.87, 8.63], [-8.79, -3.37, 8.65], [-2.94, -1.69, 9.68], [-8.81, -1.69, 9.79], [-7.22, 0.8, 9.96], [-10.45, 0.76, 9.93], [-5.86, -1.56, 9.96], [-1.37, 0.77, 9.97], [-4.5, 0.8, 9.94], [-2.96, 3.53, 9.97], [-5.93, -3.42, 10.59], [-2.9, 1.72, 10.63], [-8.79, -5.08, 11.17], [-5.92, -0.02, 11.19], [-5.88, 3.4, 11.77], [-8.84, -1.7, 11.72], [-4.55, -0.77, 12.44], [-1.34, -0.77, 12.44], [-5.88, 1.54, 12.44], [-10.43, -0.77, 12.44], [-7.22, -0.77, 12.44], [-8.83, -3.55, 12.44], [-8.83, 1.7, 12.55], [-2.94, 1.7, 12.55], [-1.47, 0.85, 13.59], [-7.36, -4.25, 13.59], [-2.94, 3.4, 13.59], [-7.36, 0.85, 13.59], [-4.41, 0.85, 13.59], [-5.88, -1.7, 13.59], [-8.83, -5.1, 14.63], [-5.88, 0.0, 14.63], [-4.28, 2.47, 14.74], [-4.55, -2.63, 14.74], [-2.94, 0.16, 14.74], [-7.22, -2.63, 14.74], [-1.61, 2.47, 14.74], [-8.83, 0.16, 14.74], [-5.88, 3.4, 15.39], [-8.83, -1.7, 15.39], [-5.88, -3.4, 15.99], [-2.94, 1.7, 15.99], [-8.83, -5.1, 16.59], [-5.88, 0.0, 16.59], [-1.61, 0.93, 17.25], [-7.22, -4.17, 17.25], [-2.94, 3.24, 17.25], [-7.49, 0.93, 17.25], [-4.28, 0.93, 17.25], [-5.88, -1.85, 17.25], [-5.88, 3.4, 17.36], [-8.83, -1.7, 17.36], [-7.36, -2.55, 18.4], [-4.41, -2.55, 18.4], [-8.83, 0.0, 18.4], [-4.41, 2.55, 18.4], [-1.47, 2.55, 18.4], [-2.94, 0.0, 18.4], [-5.88, -3.4, 19.43], [-2.94, 1.7, 19.43], [-10.16, -0.93, 19.54], [-1.61, -0.93, 19.54], [-8.83, -3.24, 19.54], [-4.28, -0.93, 19.54], [-7.49, -0.93, 19.54], [-5.88, 1.85, 19.54], [-11.76, 0.01, 20.28], [-5.89, -0.0, 20.03], [-5.84, 3.42, 20.76], [-8.92, -1.75, 20.78], [-5.9, -3.4, 21.36], [-2.89, 1.73, 21.41], [-7.54, -2.53, 21.98], [-7.19, 2.64, 21.95], [-8.91, -0.17, 21.98], [-4.5, 2.68, 22.11], [-10.15, -2.46, 22.19], [-2.88, -0.14, 22.11], [-8.81, -5.08, 22.34], [-5.84, 0.02, 21.99], [-4.4, -0.84, 23.04], [-4.4, 4.25, 23.38], [-5.87, 1.71, 23.04], [-10.26, -0.8, 23.37], [-7.37, -0.86, 22.83], [-8.77, -3.39, 23.37], [-6.0, 3.33, 24.32], [-8.67, -1.61, 24.31], [-7.28, 0.76, 23.98], [-7.25, -4.18, 24.46], [-5.93, -1.59, 23.98], [-1.38, 0.81, 24.48], [-4.7, 0.68, 24.26], [-2.93, 3.5, 24.48], [-8.43, 1.93, 24.94], [-3.16, 1.57, 24.88], [-6.45, -0.33, 25.25], [-9.52, -2.1, 38.2], [-8.79, 0.02, 37.57], [-3.64, 4.69, 36.64], [-10.26, -0.83, 35.78], [-3.64, 4.69, 34.88], [-2.9, 3.42, 33.96], [-11.0, 0.44, 33.28], [-8.79, 0.02, 31.48], [-9.52, -2.1, 30.83], [-10.26, -0.83, 29.91], [-2.17, 2.14, 29.02], [-10.28, -0.85, 28.18], [-11.04, 0.42, 27.32], [-2.88, 3.51, 26.52], [-6.58, -0.41, 38.2], [-5.85, 1.72, 37.57], [-9.52, 1.29, 36.64], [-7.32, 0.87, 35.78], [-9.52, 1.29, 34.88], [-8.79, 0.02, 33.96], [-8.05, 2.14, 33.28], [-5.85, 1.72, 31.48], [-6.58, -0.41, 30.75], [-7.32, 0.87, 29.81], [-8.07, -1.26, 28.97], [-7.34, 0.88, 28.01], [-8.08, 2.13, 27.09], [-9.04, -0.14, 26.41], [-3.64, 1.29, 38.2], [-2.9, 3.42, 37.57], [-6.58, 2.99, 36.64], [-4.38, 2.57, 35.78], [-6.58, 2.99, 34.88], [-5.85, 1.72, 33.96], [-5.11, 3.84, 33.28], [-2.9, 3.42, 31.48], [-3.64, 1.29, 30.81], [-4.37, 2.56, 29.88], [-5.11, 0.45, 28.94], [-4.33, 2.58, 28.12], [-5.03, 3.89, 27.27], [-5.71, 1.92, 26.43], [-11.0, 0.44, 38.2], [-7.32, -2.53, 37.57], [-2.17, 2.14, 36.64], [-8.79, -3.38, 35.78], [-2.17, 2.14, 34.88], [-1.43, 0.87, 33.96], [-9.52, -2.11, 33.28], [-7.32, -2.53, 31.48], [-10.99, 0.45, 30.83], [-8.79, -3.38, 29.91], [-3.64, 4.69, 29.03], [-8.81, -3.39, 28.18], [-9.59, -2.14, 27.28], [-1.34, 0.84, 26.52], [-8.05, 2.14, 38.2], [-4.37, -0.83, 37.57], [-8.05, -1.26, 36.64], [-5.85, -1.68, 35.78], [-8.05, -1.26, 34.88], [-7.32, -2.53, 33.96], [-6.58, -0.41, 33.28], [-4.38, -0.83, 31.48], [-8.05, 2.14, 30.76], [-5.85, -1.69, 29.81], [-9.52, 1.29, 28.96], [-5.85, -1.7, 28.01], [-6.62, -0.43, 27.22], [-7.58, -2.67, 26.41], [-5.11, 3.84, 38.2], [-1.43, 0.87, 37.57], [-5.11, 0.44, 36.64], [-2.9, 0.02, 35.78], [-5.11, 0.44, 34.88], [-4.37, -0.83, 33.96], [-3.64, 1.29, 33.28], [-1.43, 0.87, 31.48], [-5.11, 3.84, 30.8], [-2.91, 0.02, 29.88], [-6.58, 2.99, 28.96], [-2.87, 0.05, 28.12], [-3.56, 1.34, 27.17], [-4.13, -0.82, 26.43]], "largest_force_eV_per_A": 0.066}, "notes_on_the_results": {"warnings": ["The slab of ZnGa₂O₄ carries a field, by which its levels are put 1.77 eV lower at the interface than in its middle. The values are less sure for that.", "Alone, the slab of ZnGa₂O₄ has states deep in its gap, as a face that isn't fully reconstructed does. Its bare levels, the dipole and the work may therefore be far from a real surface's, and so may the line-up where the crystals hardly bond.", "A negative barrier's size isn't reliable, since the edges were corrected after the charge had settled, and the k-mesh misses the band's extremum. It means that there is little or no barrier, and that the other is about the gap."]}, "run_times": ["structure search with the learned potential PET-MAD and D3 (196 atoms): 381 s on 16 vCPUs (Intel Xeon).", "r²SCAN+rVV10 potentials and edges of a bulk crystal in our DFT code (14 atoms): 4 s on 16 vCPUs (AMD EPYC).", "HSE06 band edges of a bulk crystal in our DFT code (14 atoms): 18 s on 16 vCPUs (Intel Xeon).", "r²SCAN+rVV10 relaxation of a slab in our DFT code, 3 runs (84 to 196 atoms): 54 to 758 s each on 16 vCPUs (AMD EPYC, Intel Xeon).", "r²SCAN+rVV10 single point of a slab in our DFT code (196 atoms): 330 s on 60 vCPUs (Intel Xeon).", "r²SCAN+rVV10 single point of a slab in our DFT code, 2 runs (84 to 112 atoms): 128 to 236 s each on 16 vCPUs (AMD EPYC)."]}